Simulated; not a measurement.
{"material": "P2₁/c Pb₂O₃(100) on Pnma SrTa₂O₆(100)", "family": "junctions of semiconductors and insulators", "design": {"substrate": "SrTa2O6", "film": "Pb2O3", "fit": 1}, "method": "One abrupt interface between two stoichiometric slabs in vacuum, at 0 K, with the film strained to the substrate. Indices are on the axes of each space group's standard setting. Each crystal was relaxed beforehand in r²SCAN+rVV10 in VASP. The learned potential PET-MAD ranked its faces and endings, and with D3 chose the arrangement, and but for magnetic metals and some other magnets set the film's thinning and inner displacements and each slab's far face, which DFT holds as they are. r²SCAN+rVV10 in our DFT code (PAW, 480 eV, dipole correction) relaxed up to 6 Å on each side of the interface, and the same atoms of each slab alone, for up to three pairs of endings. The values are those of the pair with the highest work of separation less the cost of its two cuts, which is the potential's less what the bare slabs gain in DFT. Band edges are those of the unstrained bulk crystals in HSE06, plus any spin–orbit shift from r²SCAN in VASP, lined up by the atoms' potentials in each slab's middle, and followed to the interface along any field there.", "check_against_measurements": {"summary": "The valence offsets were compared with published measurements on 103 pairs, whatever face was measured, and the conduction offsets on 40, many of them derived from measured gaps. They were 0.91 and 0.93 eV off (root mean square). Half of the valence offsets were within 0.38 eV, but 19 missed by over 1 eV, and the worst by 3.9 eV. Sorted afterwards, those with a face that is said to be made neutral by a partly filled plane, or with a warning of a field, did no better than predicting no change, and those with a gap of over 6 eV were about 1.2 eV off. The work and the dipole are unchecked. About a fifth of the library was added after this comparison: most of its magnets, ordered alloys and semimetals, every crystal of over 24 atoms, and those with Pr, Nd or a noble gas.", "properties": {"valence offset": {"bar": "missed, with a mean error in a change of 0.92 eV, against a bar of 0.35 and 1.76 for predicting no change", "least_change_taken_as_resolved": "0.95 eV"}, "conduction offset": {"bar": "missed, with a mean error in a change of 0.70 eV, against a bar of 0.35 and 1.42 for predicting no change", "least_change_taken_as_resolved": "0.95 eV"}}}, "warnings": ["Only those faces of SrTa₂O₆ that have small cells were tried, so it may have one of lower energy.", "Nothing tests how far the two crystals would react in time, or whether this interface could be grown. Other faces, endings or oxygen contents can give very different values."], "caution": "Some of these results are doubtful; see the notes after them.", "substrate": {"formula": "SrTa2O6", "space_group": "Pnma", "lattice_lengths_A": [11.004, 7.622, 5.608], "face": "(100)", "cells_in_the_ending": 1, "outer_planes_before_relaxing": "SrO₂, Ta₂O₂ at 1.3 Å, O₂ at 2.1 Å, O₂ at 2.9 Å", "on_the_relaxed_bare_face": "each element's outermost atom lies at a depth of 0.0 Å for O, 0.4 Å for Sr and 1.6 Å for Ta", "hse06_gap_eV": 4.8, "r2scan_rvv10_gap_without_spin_orbit_coupling_eV": 3.81, "spin_orbit_coupling_included": true, "bare_ionisation_energy_eV": 7.84, "bare_electron_affinity_eV": 3.04}, "film": {"formula": "Pb2O3", "space_group": "P2_1/c", "lattice_lengths_A": [7.562, 5.659, 7.824], "face": "(100)", "cells_in_the_ending": 1, "outer_planes_before_relaxing": "Pb₂O₂, O₂ at 1.4 Å, Pb₂O₂ at 2.2 Å", "on_the_relaxed_bare_face": "each element's outermost atom lies at a depth of 0.0 Å for Pb and 0.1 Å for O", "note": "The lattice lengths are the unstrained crystal's, and the bare levels the strained film's.", "hse06_gap_eV": 1.99, "r2scan_rvv10_gap_without_spin_orbit_coupling_eV": 1.41, "spin_orbit_coupling_included": true, "bare_ionisation_energy_eV": 6.1, "bare_electron_affinity_eV": 4.11}, "fit": "1 cell of Pb₂O₃(100) on 1 of SrTa₂O₆(100), with [010] along [001], in 42.7 Å² and 152 atoms; the film is strained by −0.9% and −2.6% in the plane and +2.0% along its normal", "values": {"valence_offset_eV": 1.93, "conduction_offset_eV": -0.88, "work_of_separation_J_per_m2": 0.83, "shortest_distance_across_A": 2.44, "interface_dipole_eV": 0.19, "alignment": "straddling (type I), with the lower conduction edge in Pb₂O₃ and the higher valence edge in Pb₂O₃"}, "standard_errors": {}, "definitions": {"valence_offset_eV": "The film's valence edge less the substrate's.", "conduction_offset_eV": "The film's conduction edge less the substrate's.", "work_of_separation_J_per_m2": "The energy to part the interface into two relaxed slabs, with the film still strained.", "shortest_distance_across_A": "The shortest distance between an atom of the substrate and one of the film.", "interface_dipole_eV": "How far joining raises the film's levels against the substrate's, from where a common vacuum level puts them."}, "search": ["the learned potential PET-MAD, with D3's dispersion, relaxed 32 placings, and has a work of separation of 0.88 J/m² for this one", "SrTa₂O₆ ends, before relaxing and in one cell of its face, in SrO₂, Ta₂O₂ at 1.3 Å, O₂ at 2.1 Å, O₂ at 2.9 Å", "Pb₂O₃ ends, before relaxing and in one cell of its face, in Pb₂O₂, O₂ at 1.4 Å, Pb₂O₂ at 2.2 Å"], "other_endings": [], "bonding": "shortest distance across 2.44 Å (O–Sr, the film's atom first); contacts within 1.17 times their covalent radii and 0.7 Å of both atoms' shortest: O–Sr 4.7 per nm² at 2.44–2.70 Å", "structure": {"cell_A": [[5.608, 0.0, 0.0], [0.0, 7.622, 0.0], [0.0, 0.0, 64.0]], "symbols": "O O Sr O Ta Ta O O O O O O Ta Ta O Sr O O O O Sr O Ta Ta O O O O O O Ta Ta O Sr O O O O Sr O Ta Ta O O O O O O Ta Ta O Sr O O O O Sr O Ta Ta O O O O O O Ta Ta O Sr O O Pb Pb O O O O Pb Pb O O O O Pb Pb O O O O Pb Pb Pb Pb O O O O Pb Pb O O O O Pb Pb O O O O Pb Pb Pb Pb O O O O Pb Pb O O O O Pb Pb O O O O Pb Pb Pb Pb O O O O Pb Pb O O O O Pb Pb O O O O Pb Pb", "substrate_atoms": 72, "positions_from_the_learned_potential_A": [[3.25, 0.17, 6.95], [3.26, 3.65, 6.95], [4.84, 1.91, 7.34], [1.99, 5.72, 8.4], [2.43, 7.59, 8.54], [2.44, 3.85, 8.54], [2.75, 1.91, 8.91], [0.53, 3.45, 8.92], [0.52, 0.36, 8.92], [3.59, 4.26, 10.01], [3.59, 7.18, 10.01], [0.25, 5.72, 10.67], [5.37, 0.01, 10.68], [5.37, 3.79, 10.68], [4.87, 1.91, 10.85], [2.58, 5.72, 11.88], [1.22, 0.27, 11.98], [1.22, 3.55, 11.98], [4.38, 7.36, 12.51], [4.38, 4.08, 12.51], [3.02, 1.91, 12.68], [0.79, 5.72, 13.68], [0.21, 7.59, 13.82], [0.21, 3.84, 13.82], [5.43, 1.91, 13.87], [2.02, 3.43, 14.59], [2.02, 0.38, 14.59], [4.83, 4.19, 15.41], [4.83, 7.24, 15.41], [2.62, 5.72, 16.13], [3.02, 0.03, 16.18], [3.02, 3.78, 16.18], [3.59, 1.91, 16.32], [0.21, 5.72, 17.32], [1.58, 0.26, 17.49], [1.58, 3.55, 17.49], [4.03, 7.36, 18.02], [4.03, 4.08, 18.02], [5.39, 1.91, 18.19], [2.01, 5.72, 19.18], [2.59, 7.59, 19.32], [2.59, 3.84, 19.32], [2.99, 1.91, 19.37], [0.78, 3.43, 20.09], [0.78, 0.38, 20.09], [3.59, 4.19, 20.91], [3.59, 7.24, 20.91], [0.18, 5.72, 21.64], [5.4, 0.03, 21.69], [5.4, 3.78, 21.69], [4.82, 1.91, 21.82], [2.59, 5.72, 22.82], [1.22, 0.26, 22.99], [1.22, 3.55, 22.99], [4.38, 7.36, 23.52], [4.4, 4.07, 23.52], [3.02, 1.89, 23.59], [0.71, 5.71, 24.66], [0.2, 7.57, 24.85], [0.27, 3.78, 24.8], [5.33, 1.91, 24.83], [2.05, 3.37, 25.46], [1.99, 0.46, 25.47], [5.15, 4.1, 26.61], [5.02, 7.33, 26.59], [2.96, 5.72, 26.4], [3.1, 0.02, 26.94], [3.26, 3.86, 26.89], [3.45, 1.92, 27.23], [0.5, 5.44, 28.69], [2.23, 7.32, 28.5], [2.75, 4.24, 28.6], [0.11, 1.23, 57.05], [5.61, 5.04, 57.05], [3.73, 0.34, 56.93], [1.98, 4.15, 56.93], [0.86, 6.82, 55.79], [4.86, 3.01, 55.79], [2.85, 3.7, 55.15], [2.87, 7.51, 55.15], [4.0, 5.61, 54.97], [1.72, 1.79, 54.97], [4.6, 0.59, 53.86], [1.12, 4.41, 53.85], [0.03, 2.52, 53.74], [0.08, 6.33, 53.74], [2.03, 7.07, 53.16], [3.69, 3.26, 53.16], [4.97, 5.92, 51.8], [0.75, 2.11, 51.8], [2.79, 5.26, 51.68], [2.93, 1.44, 51.68], [0.13, 3.77, 50.07], [5.59, 7.58, 50.07], [3.56, 3.1, 49.95], [2.16, 6.91, 49.95], [0.92, 1.97, 48.66], [4.79, 5.78, 48.66], [2.88, 6.58, 47.99], [2.84, 2.77, 47.99], [3.91, 0.87, 47.81], [1.81, 4.68, 47.81], [4.61, 3.41, 46.84], [1.1, 7.23, 46.84], [0.03, 5.33, 46.66], [0.08, 1.52, 46.66], [1.99, 2.31, 45.99], [3.73, 6.13, 45.99], [4.97, 1.18, 44.7], [0.75, 4.99, 44.7], [2.79, 0.52, 44.58], [2.93, 4.33, 44.58], [0.13, 6.65, 42.97], [5.59, 2.84, 42.97], [3.56, 5.98, 42.85], [2.16, 2.17, 42.85], [0.92, 4.85, 41.56], [4.79, 1.04, 41.56], [2.88, 1.84, 40.89], [2.84, 5.65, 40.89], [3.91, 3.75, 40.72], [1.81, 7.56, 40.71], [4.61, 6.3, 39.74], [1.1, 2.49, 39.74], [0.03, 0.59, 39.56], [0.08, 4.4, 39.57], [1.99, 5.2, 38.89], [3.73, 1.39, 38.89], [4.97, 4.06, 37.6], [0.75, 0.25, 37.6], [2.79, 3.4, 37.49], [2.93, 7.21, 37.48], [0.13, 1.91, 35.87], [5.59, 5.72, 35.87], [3.56, 1.25, 35.75], [2.16, 5.06, 35.75], [0.9, 0.1, 34.47], [4.76, 3.9, 34.43], [2.85, 4.65, 33.82], [2.83, 0.92, 33.79], [3.79, 6.6, 33.36], [1.71, 2.8, 33.69], [4.6, 1.54, 32.61], [1.07, 5.38, 32.78], [0.0, 3.48, 32.4], [0.1, 7.3, 32.44], [1.94, 0.61, 31.81], [3.61, 4.1, 31.79], [5.09, 6.68, 30.52], [0.77, 3.44, 30.46], [2.94, 6.18, 30.75], [2.73, 2.38, 30.29]], "relaxed_positions_A": [[3.25, 0.17, 6.95], [3.26, 3.65, 6.95], [4.84, 1.91, 7.34], [1.99, 5.72, 8.4], [2.43, 7.59, 8.54], [2.44, 3.85, 8.54], [2.75, 1.91, 8.91], [0.53, 3.45, 8.92], [0.52, 0.36, 8.92], [3.59, 4.26, 10.01], [3.59, 7.18, 10.01], [0.25, 5.72, 10.67], [5.37, 0.01, 10.68], [5.37, 3.79, 10.68], [4.87, 1.91, 10.85], [2.58, 5.72, 11.88], [1.22, 0.27, 11.98], [1.22, 3.55, 11.98], [4.38, 7.36, 12.51], [4.38, 4.08, 12.51], [3.02, 1.91, 12.68], [0.79, 5.72, 13.68], [0.21, 7.59, 13.82], [0.21, 3.84, 13.82], [5.43, 1.91, 13.87], [2.02, 3.43, 14.59], [2.02, 0.38, 14.59], [4.83, 4.19, 15.41], [4.83, 7.24, 15.41], [2.62, 5.72, 16.13], [3.02, 0.03, 16.18], [3.02, 3.78, 16.18], [3.59, 1.91, 16.32], [0.21, 5.72, 17.32], [1.58, 0.26, 17.49], [1.58, 3.55, 17.49], [4.03, 7.36, 18.02], [4.03, 4.08, 18.02], [5.39, 1.91, 18.19], [2.01, 5.72, 19.18], [2.59, 7.59, 19.32], [2.59, 3.84, 19.32], [2.99, 1.91, 19.37], [0.78, 3.43, 20.09], [0.78, 0.38, 20.09], [3.59, 4.19, 20.91], [3.59, 7.24, 20.91], [0.18, 5.72, 21.64], [5.4, 0.03, 21.69], [5.4, 3.78, 21.69], [4.82, 1.91, 21.82], [2.59, 5.72, 22.82], [1.22, 0.26, 22.99], [1.22, 3.55, 22.99], [4.39, 7.36, 23.53], [4.4, 4.08, 23.53], [3.03, 1.9, 23.59], [0.72, 5.72, 24.68], [0.21, 7.59, 24.85], [0.27, 3.8, 24.8], [5.33, 1.91, 24.85], [2.06, 3.36, 25.46], [2.0, 0.47, 25.47], [5.15, 4.11, 26.61], [5.03, 7.33, 26.58], [2.95, 5.72, 26.41], [3.11, 0.02, 26.94], [3.26, 3.85, 26.9], [3.45, 1.92, 27.26], [0.49, 5.44, 28.69], [2.25, 7.3, 28.5], [2.75, 4.25, 28.61], [0.1, 1.22, 57.02], [5.6, 5.03, 57.02], [3.73, 0.34, 56.91], [1.98, 4.15, 56.91], [0.85, 6.81, 55.77], [4.85, 3.0, 55.76], [2.84, 3.7, 55.12], [2.86, 7.51, 55.12], [4.0, 5.6, 54.94], [1.71, 1.79, 54.94], [4.59, 0.59, 53.83], [1.11, 4.4, 53.83], [0.02, 2.51, 53.71], [0.07, 6.32, 53.72], [2.03, 7.07, 53.13], [3.68, 3.26, 53.13], [4.96, 5.91, 51.77], [0.74, 2.1, 51.77], [2.78, 5.25, 51.66], [2.92, 1.44, 51.65], [0.12, 3.76, 50.04], [5.59, 7.57, 50.04], [3.55, 3.1, 49.92], [2.15, 6.9, 49.92], [0.91, 1.96, 48.63], [4.79, 5.77, 48.63], [2.87, 6.57, 47.96], [2.83, 2.76, 47.96], [3.9, 0.86, 47.79], [1.8, 4.67, 47.78], [4.61, 3.41, 46.81], [1.1, 7.22, 46.81], [0.02, 5.32, 46.63], [0.07, 1.51, 46.64], [1.98, 2.31, 45.97], [3.72, 6.12, 45.96], [4.96, 1.17, 44.68], [0.74, 4.99, 44.67], [2.78, 0.51, 44.56], [2.92, 4.32, 44.56], [0.12, 6.65, 42.94], [5.59, 2.83, 42.94], [3.55, 5.98, 42.82], [2.15, 2.17, 42.82], [0.91, 4.84, 41.54], [4.79, 1.03, 41.53], [2.87, 1.83, 40.86], [2.83, 5.64, 40.86], [3.9, 3.74, 40.69], [1.8, 7.56, 40.69], [4.61, 6.29, 39.71], [1.1, 2.48, 39.71], [0.02, 0.58, 39.54], [0.07, 4.39, 39.54], [1.98, 5.19, 38.87], [3.72, 1.38, 38.86], [4.96, 4.06, 37.58], [0.74, 0.25, 37.58], [2.78, 3.4, 37.46], [2.92, 7.2, 37.46], [0.12, 1.91, 35.85], [5.59, 5.71, 35.84], [3.55, 1.24, 35.72], [2.15, 5.05, 35.72], [0.89, 0.09, 34.45], [4.76, 3.89, 34.41], [2.84, 4.63, 33.8], [2.82, 0.92, 33.77], [3.77, 6.59, 33.34], [1.7, 2.79, 33.69], [4.59, 1.52, 32.59], [1.05, 5.36, 32.76], [-0.01, 3.46, 32.38], [0.09, 7.29, 32.43], [1.93, 0.61, 31.8], [3.6, 4.08, 31.79], [5.07, 6.68, 30.52], [0.75, 3.41, 30.44], [2.92, 6.18, 30.75], [2.73, 2.37, 30.27]], "largest_force_eV_per_A": 0.013}, "notes_on_the_results": {"warnings": ["The joined cell has rearranged, moving an atom of O in SrTa₂O₆ by 1.4 Å, and another search could end elsewhere."]}, "run_times": ["structure search with the learned potential PET-MAD and D3 (152 atoms): 305 s on 16 vCPUs (AMD EPYC).", "r²SCAN+rVV10 potentials and edges of a bulk crystal in our DFT code, 2 runs (20 to 36 atoms): 10 to 25 s each on 16 vCPUs (AMD EPYC, Intel Xeon).", "HSE06 band edges of a bulk crystal in our DFT code, 2 runs (20 to 36 atoms): 13 to 20 s each on 60 vCPUs (AMD EPYC).", "r²SCAN+rVV10 relaxation of a slab in our DFT code, 3 runs (72 to 152 atoms): 65 to 572 s each on 16 vCPUs (Intel Xeon).", "r²SCAN+rVV10 single point of a slab in our DFT code, 3 runs (72 to 152 atoms): 47 to 414 s each on 16 vCPUs (AMD EPYC, Intel Xeon)."]}